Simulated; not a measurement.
{"series": "Paramagnetic pairs with Al on a site of Hf in Hf₀.₅Zr₀.₅O₂ in hafnia's polar orthorhombic form, with Hf and Zr in alternate (001) planes, at the charge -2", "what_changes": "its partner (a small v is a vacancy)", "about": "These values are gathered from the members' own records, and the series may have further members that aren't given here. A pair of members is compared in the methods that have both. The methods disagree on it if two put it in opposite orders, each by more than any stated margin, and it's otherwise too close to tell if one is within that margin. Signs are counted likewise. A percentage is null where the mean size is within the margin. Agreement between methods doesn't show that they're right.", "quantities": [{"quantity": "the principal hyperfine coupling of ¹⁷⁷Hf, for the shell and along the axis where it's largest in HSE06, in MHz", "methods_and_checks": ["These are calculated by DFT in VASP, in HSE06, a dielectric-dependent PBE0, r²SCAN and PBEsol, all at HSE06's static structure, with no spin–orbit coupling. Even in the hybrids, a small isotropic part can be off by tens of per cent or more for that reason, as each record's tests on radicals show. Each cell has one k-point. For the same spin density a coupling goes as 1/S. Against measured couplings, HSE06's median error in size was 7% for nuclei other than transition-metal guests' own, which passed our check, and 39% for those, which missed it: d³ and d⁵ ions were too small, and the d⁷ and d⁸ ions of Co, Ni and Cu too large."], "members": [{"member": "Ti_Hf, S = 1/2", "note": "a small coupling of Zr is rough; the PAW file's error in its metal's a is large", "HSE06": 2.17, "DD-PBE0": 2.2, "r²SCAN": 1.99, "PBEsol": 1.72}, {"member": "W_Hf, S = 3/2", "note": "a small coupling of Zr is rough; the PAW file's error in its metal's a is large", "HSE06": 5.6, "DD-PBE0": 5.78, "r²SCAN": 5.46, "PBEsol": 6.95}], "agreement": {"margin": 1.0, "all methods": {"on_each_member's_sign": {"agree": 2, "disagree": 0}, "on_each_pair's_order": {"agree": 1, "disagree": 0}}, "DD-PBE0 against HSE06": {"on_each_member's_sign": {"agree": 2, "disagree": 0}, "on_each_pair's_order": {"agree": 1, "disagree": 0}, "mean_difference": 0.105, "mean_absolute_difference_as_percent_of_the_mean_size": 2.7, "mean_absolute_difference_in_changes_between_members_as_percent_of_their_mean_size": 4.4}, "r²SCAN against HSE06": {"on_each_member's_sign": {"agree": 2, "disagree": 0}, "on_each_pair's_order": {"agree": 1, "disagree": 0}, "mean_difference": -0.16, "mean_absolute_difference_as_percent_of_the_mean_size": 4.1, "mean_absolute_difference_in_changes_between_members_as_percent_of_their_mean_size": 1.2}, "PBEsol against HSE06": {"on_each_member's_sign": {"agree": 2, "disagree": 0}, "on_each_pair's_order": {"agree": 1, "disagree": 0}, "mean_difference": 0.45, "mean_absolute_difference_as_percent_of_the_mean_size": 23.2, "mean_absolute_difference_in_changes_between_members_as_percent_of_their_mean_size": 52.5}}}, {"quantity": "the principal hyperfine coupling of ¹⁷O, for the shell and along the axis where it's largest in HSE06, in MHz", "methods_and_checks": ["These are calculated by DFT in VASP, in HSE06, a dielectric-dependent PBE0, r²SCAN and PBEsol, all at HSE06's static structure, with no spin–orbit coupling. Even in the hybrids, a small isotropic part can be off by tens of per cent or more for that reason, as each record's tests on radicals show. Each cell has one k-point. For the same spin density a coupling goes as 1/S. Against measured couplings, HSE06's median error in size was 7% for nuclei other than transition-metal guests' own, which passed our check, and 39% for those, which missed it: d³ and d⁵ ions were too small, and the d⁷ and d⁸ ions of Co, Ni and Cu too large."], "members": [{"member": "Ti_Hf, S = 1/2", "note": "a small coupling of Zr is rough; the PAW file's error in its metal's a is large", "HSE06": 6.79, "DD-PBE0": 6.69, "r²SCAN": 4.48, "PBEsol": 7.02}, {"member": "W_Hf, S = 3/2", "note": "a small coupling of Zr is rough; the PAW file's error in its metal's a is large", "HSE06": -7.5, "DD-PBE0": -7.5, "r²SCAN": -8.3, "PBEsol": -7.01}], "agreement": {"margin": 1.0, "all methods": {"on_each_member's_sign": {"agree": 2, "disagree": 0}, "on_each_pair's_order": {"agree": 1, "disagree": 0}}, "DD-PBE0 against HSE06": {"on_each_member's_sign": {"agree": 2, "disagree": 0}, "on_each_pair's_order": {"agree": 1, "disagree": 0}, "mean_difference": -0.05, "mean_absolute_difference_as_percent_of_the_mean_size": 0.7, "mean_absolute_difference_in_changes_between_members_as_percent_of_their_mean_size": 0.7}, "r²SCAN against HSE06": {"on_each_member's_sign": {"agree": 2, "disagree": 0}, "on_each_pair's_order": {"agree": 1, "disagree": 0}, "mean_difference": -1.56, "mean_absolute_difference_as_percent_of_the_mean_size": 21.8, "mean_absolute_difference_in_changes_between_members_as_percent_of_their_mean_size": 10.6}, "PBEsol against HSE06": {"on_each_member's_sign": {"agree": 2, "disagree": 0}, "on_each_pair's_order": {"agree": 1, "disagree": 0}, "mean_difference": 0.36, "mean_absolute_difference_as_percent_of_the_mean_size": 5.0, "mean_absolute_difference_in_changes_between_members_as_percent_of_their_mean_size": 1.8}}}, {"quantity": "the principal hyperfine coupling of ⁹¹Zr, for the shell and along the axis where it's largest in HSE06, in MHz", "methods_and_checks": ["These are calculated by DFT in VASP, in HSE06, a dielectric-dependent PBE0, r²SCAN and PBEsol, all at HSE06's static structure, with no spin–orbit coupling. Even in the hybrids, a small isotropic part can be off by tens of per cent or more for that reason, as each record's tests on radicals show. Each cell has one k-point. For the same spin density a coupling goes as 1/S. Against measured couplings, HSE06's median error in size was 7% for nuclei other than transition-metal guests' own, which passed our check, and 39% for those, which missed it: d³ and d⁵ ions were too small, and the d⁷ and d⁸ ions of Co, Ni and Cu too large."], "members": [{"member": "Ti_Hf, S = 1/2", "note": "a small coupling of Zr is rough; the PAW file's error in its metal's a is large", "HSE06": -8.88, "DD-PBE0": -9.34, "r²SCAN": -8.26, "PBEsol": -10.2}, {"member": "W_Hf, S = 3/2", "note": "a small coupling of Zr is rough; the PAW file's error in its metal's a is large", "HSE06": -6.45, "DD-PBE0": -6.7, "r²SCAN": -5.86, "PBEsol": -7.86}], "agreement": {"margin": 1.0, "all methods": {"on_each_member's_sign": {"agree": 2, "disagree": 0}, "on_each_pair's_order": {"agree": 1, "disagree": 0}}, "DD-PBE0 against HSE06": {"on_each_member's_sign": {"agree": 2, "disagree": 0}, "on_each_pair's_order": {"agree": 1, "disagree": 0}, "mean_difference": -0.355, "mean_absolute_difference_as_percent_of_the_mean_size": 4.6, "mean_absolute_difference_in_changes_between_members_as_percent_of_their_mean_size": 8.6}, "r²SCAN against HSE06": {"on_each_member's_sign": {"agree": 2, "disagree": 0}, "on_each_pair's_order": {"agree": 1, "disagree": 0}, "mean_difference": 0.605, "mean_absolute_difference_as_percent_of_the_mean_size": 7.9, "mean_absolute_difference_in_changes_between_members_as_percent_of_their_mean_size": 1.2}, "PBEsol against HSE06": {"on_each_member's_sign": {"agree": 2, "disagree": 0}, "on_each_pair's_order": {"agree": 1, "disagree": 0}, "mean_difference": -1.36, "mean_absolute_difference_as_percent_of_the_mean_size": 17.8, "mean_absolute_difference_in_changes_between_members_as_percent_of_their_mean_size": 3.7}}}]}